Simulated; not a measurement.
{"series": "Selective deposition: CoCp₂ [bis(cyclopentadienyl)cobalt] on a layer of each inhibitor on bare Ru(0001)", "what_changes": "the inhibitor", "about": "These values are gathered from the members' own records, and the series may have further members that aren't given here. A pair of members is compared in the methods that have both. The methods disagree on it if two put it in opposite orders, each by more than any stated margin, and it's otherwise too close to tell if one is within that margin. Signs are counted likewise. A percentage is null where the mean size is within the margin. Agreement between methods doesn't show that they're right.", "quantities": [{"quantity": "the whole precursor's adsorption energy on the full layer, in eV", "methods_and_checks": ["Plane-wave PAW DFT on slabs in the DFT code. Learned potentials proposed the structures, r²SCAN+rVV10 converged them, and any other method is a single point on those. Energies have no zero-point terms. Each member has the fastest of its searched reactions, by transition-state theory at 250 °C and 10 Pa, so the sort can change along the series. A product can fall back until its by-product leaves, or until a further step uses it up, which is assumed to take a second. An H atom that splits off an arriving molecule on a metal is assumed not to return. The layer is one packing in a small periodic cell, on an ideal slab, and a missing molecule repeats in every cell. A real layer has a range of gaps, and boundaries and dirt, and can spread aside to make room. A co-reactant can also change it, as by hydrolysing a silane's remaining ligands. So these numbers don't say whether a real film grows. No barrier in a layer has been checked against a measurement. Forty cases on layers were searched again, from another seed and with twice the effort. In r²SCAN+rVV10, 76 bound states moved by 0.06 eV on average (5% of the binding), and three were lower by 0.2 to 0.9 eV. 126 reactions' tops moved by 0.15 eV (13% of their mean distance from the gas's level): 12 were lower by 0.2 to 1.3 eV, and 14 higher by 0.2 to 1.0. So the fastest rate at 250 °C moved over a hundredfold on 17 of 75 faces. Both searches share their potentials and their rules for sites, and can miss the same path. These are calculated steps on ideal slabs, and no forecast of whether or where a film grows, even where the methods agree. A rule that we built on such steps called 22 of 50 published cases of selective deposition rightly (44%), where always saying “no selectivity” gets 25."], "members": [{"member": "Hacac [acetylacetone (enol)]", "r²SCAN+rVV10": -0.89, "rev-vdW-DF2": -0.9, "optB88-vdW": -1.11}, {"member": "SiMe₂(NMe₂)₂ [bis(dimethylamino)dimethylsilane]", "r²SCAN+rVV10": -0.74, "rev-vdW-DF2": -0.64, "optB88-vdW": -0.86}, {"member": "SiMe₃(NMe₂) [(dimethylamino)trimethylsilane]", "r²SCAN+rVV10": -0.63, "rev-vdW-DF2": -0.57, "optB88-vdW": -0.75}, {"member": "aniline", "r²SCAN+rVV10": -1.0, "rev-vdW-DF2": -0.96, "optB88-vdW": -1.13}]}, {"quantity": "the energy of the fastest reaction's top on the full layer, from the reactants, in eV", "methods_and_checks": ["Plane-wave PAW DFT on slabs in the DFT code. Learned potentials proposed the structures, r²SCAN+rVV10 converged them, and any other method is a single point on those. Energies have no zero-point terms. Each member has the fastest of its searched reactions, by transition-state theory at 250 °C and 10 Pa, so the sort can change along the series. A product can fall back until its by-product leaves, or until a further step uses it up, which is assumed to take a second. An H atom that splits off an arriving molecule on a metal is assumed not to return. The layer is one packing in a small periodic cell, on an ideal slab, and a missing molecule repeats in every cell. A real layer has a range of gaps, and boundaries and dirt, and can spread aside to make room. A co-reactant can also change it, as by hydrolysing a silane's remaining ligands. So these numbers don't say whether a real film grows. No barrier in a layer has been checked against a measurement. Forty cases on layers were searched again, from another seed and with twice the effort. In r²SCAN+rVV10, 76 bound states moved by 0.06 eV on average (5% of the binding), and three were lower by 0.2 to 0.9 eV. 126 reactions' tops moved by 0.15 eV (13% of their mean distance from the gas's level): 12 were lower by 0.2 to 1.3 eV, and 14 higher by 0.2 to 1.0. So the fastest rate at 250 °C moved over a hundredfold on 17 of 75 faces. Both searches share their potentials and their rules for sites, and can miss the same path. These are calculated steps on ideal slabs, and no forecast of whether or where a film grows, even where the methods agree. A rule that we built on such steps called 22 of 50 published cases of selective deposition rightly (44%), where always saying “no selectivity” gets 25."], "members": [{"member": "Hacac [acetylacetone (enol)]", "note": "CoCp₂ → C₁₀H₉Co* + H*, by C–H scission. Somewhere on its path inhibitors have moved across the face, with no barrier calculated for that.", "r²SCAN+rVV10": -0.03, "rev-vdW-DF2": 0.01, "optB88-vdW": -0.05}, {"member": "SiMe₂(NMe₂)₂ [bis(dimethylamino)dimethylsilane]", "note": "CoCp₂ → C₁₀H₉Co* + H*, by C–H scission. Somewhere on its path inhibitors have moved across the face, with no barrier calculated for that.", "r²SCAN+rVV10": 0.24, "rev-vdW-DF2": 0.52, "optB88-vdW": 0.42}, {"member": "SiMe₃(NMe₂) [(dimethylamino)trimethylsilane]", "note": "CoCp₂ → C₁₀H₉Co* + H*, by C–H scission. Somewhere on its path inhibitors have moved across the face, with no barrier calculated for that.", "r²SCAN+rVV10": -0.03, "rev-vdW-DF2": 0.06, "optB88-vdW": -0.13}, {"member": "aniline", "note": "CoCp₂ → C₁₀H₉Co* + H*, by C–H scission.", "r²SCAN+rVV10": -0.78, "rev-vdW-DF2": -0.72, "optB88-vdW": -0.75}]}, {"quantity": "the whole precursor's adsorption energy on the layer with one molecule missing, in eV", "methods_and_checks": ["Plane-wave PAW DFT on slabs in the DFT code. Learned potentials proposed the structures, r²SCAN+rVV10 converged them, and any other method is a single point on those. Energies have no zero-point terms. Each member has the fastest of its searched reactions, by transition-state theory at 250 °C and 10 Pa, so the sort can change along the series. A product can fall back until its by-product leaves, or until a further step uses it up, which is assumed to take a second. An H atom that splits off an arriving molecule on a metal is assumed not to return. The layer is one packing in a small periodic cell, on an ideal slab, and a missing molecule repeats in every cell. A real layer has a range of gaps, and boundaries and dirt, and can spread aside to make room. A co-reactant can also change it, as by hydrolysing a silane's remaining ligands. So these numbers don't say whether a real film grows. No barrier in a layer has been checked against a measurement. Forty cases on layers were searched again, from another seed and with twice the effort. In r²SCAN+rVV10, 76 bound states moved by 0.06 eV on average (5% of the binding), and three were lower by 0.2 to 0.9 eV. 126 reactions' tops moved by 0.15 eV (13% of their mean distance from the gas's level): 12 were lower by 0.2 to 1.3 eV, and 14 higher by 0.2 to 1.0. So the fastest rate at 250 °C moved over a hundredfold on 17 of 75 faces. Both searches share their potentials and their rules for sites, and can miss the same path. These are calculated steps on ideal slabs, and no forecast of whether or where a film grows, even where the methods agree. A rule that we built on such steps called 22 of 50 published cases of selective deposition rightly (44%), where always saying “no selectivity” gets 25."], "members": [{"member": "Hacac [acetylacetone (enol)]", "r²SCAN+rVV10": -1.11, "rev-vdW-DF2": -1.1, "optB88-vdW": -1.26}, {"member": "SiMe₂(NMe₂)₂ [bis(dimethylamino)dimethylsilane]", "r²SCAN+rVV10": -1.44, "rev-vdW-DF2": -1.1, "optB88-vdW": -1.06}, {"member": "SiMe₃(NMe₂) [(dimethylamino)trimethylsilane]", "r²SCAN+rVV10": -1.65, "rev-vdW-DF2": -1.35, "optB88-vdW": -1.36}, {"member": "aniline", "r²SCAN+rVV10": -1.57, "rev-vdW-DF2": -1.31, "optB88-vdW": -1.25}]}, {"quantity": "the energy of the fastest reaction's top on the layer with one molecule missing, from the reactants, in eV", "methods_and_checks": ["Plane-wave PAW DFT on slabs in the DFT code. Learned potentials proposed the structures, r²SCAN+rVV10 converged them, and any other method is a single point on those. Energies have no zero-point terms. Each member has the fastest of its searched reactions, by transition-state theory at 250 °C and 10 Pa, so the sort can change along the series. A product can fall back until its by-product leaves, or until a further step uses it up, which is assumed to take a second. An H atom that splits off an arriving molecule on a metal is assumed not to return. The layer is one packing in a small periodic cell, on an ideal slab, and a missing molecule repeats in every cell. A real layer has a range of gaps, and boundaries and dirt, and can spread aside to make room. A co-reactant can also change it, as by hydrolysing a silane's remaining ligands. So these numbers don't say whether a real film grows. No barrier in a layer has been checked against a measurement. Forty cases on layers were searched again, from another seed and with twice the effort. In r²SCAN+rVV10, 76 bound states moved by 0.06 eV on average (5% of the binding), and three were lower by 0.2 to 0.9 eV. 126 reactions' tops moved by 0.15 eV (13% of their mean distance from the gas's level): 12 were lower by 0.2 to 1.3 eV, and 14 higher by 0.2 to 1.0. So the fastest rate at 250 °C moved over a hundredfold on 17 of 75 faces. Both searches share their potentials and their rules for sites, and can miss the same path. These are calculated steps on ideal slabs, and no forecast of whether or where a film grows, even where the methods agree. A rule that we built on such steps called 22 of 50 published cases of selective deposition rightly (44%), where always saying “no selectivity” gets 25."], "members": [{"member": "Hacac [acetylacetone (enol)]", "note": "CoCp₂ → C₁₀H₉Co* + H*, by C–H scission.", "r²SCAN+rVV10": -0.95, "rev-vdW-DF2": -0.88, "optB88-vdW": -0.95}, {"member": "SiMe₂(NMe₂)₂ [bis(dimethylamino)dimethylsilane]", "note": "CoCp₂ → C₁₀H₉Co* + H*, by C–H scission.", "r²SCAN+rVV10": -1.13, "rev-vdW-DF2": -0.94, "optB88-vdW": -0.93}, {"member": "SiMe₃(NMe₂) [(dimethylamino)trimethylsilane]", "note": "CoCp₂ → C₁₀H₉Co* + H*, by C–H scission.", "r²SCAN+rVV10": -1.27, "rev-vdW-DF2": -1.08, "optB88-vdW": -1.07}, {"member": "aniline", "note": "CoCp₂ → C₁₀H₉Co* + H*, by C–H scission.", "r²SCAN+rVV10": -1.23, "rev-vdW-DF2": -1.07, "optB88-vdW": -1.0}]}]}